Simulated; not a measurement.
{"property": "segregation of a dopant, solute or vacancy to a planar fault", "host": "Ru", "host_structure": "hcp", "fault": "coherent twin boundary on (1 0 -1 2)", "guest": "P on a site of Ru", "series": ["Guests on sites of Ru at the coherent twin boundary on (1 0 -1 2) in hcp Ru"], "definition": "A segregation energy is that of the cell with the guest at a site, less that with it at the reference, 8.2 Å from the fault's middle. A negative one means that the fault binds the guest. The crystal is mirrored across the boundary.", "method": "r²SCAN, with plane waves and PAW, in a fixed periodic cell of 264 sites, in which the faults lie 17 Å apart and the guest 10.3 Å from its images. The learned potential PET-MAD, which knows no charge, relaxed 15 starts, with the guest or its neighbours pushed off each site. r²SCAN relaxed every atom, from each ideal site, keeping each start's symmetry. The plane waves faded out smoothly about a cutoff of 450 eV, with Gaussian smearing of 0.2 eV, and energies are taken to zero width. It was relaxed on 3×3×1 k-points, and its energy is on 6×6×2. The DFT code's search for lower electronic states ran on each final structure, on the coarser mesh, and included magnetic ones. PBEsol and RPBE repeated the main sites as single points on r²SCAN's structures, at 360 and 360 eV. The structures were scaled by 0.996 for PBEsol and 1.011 for RPBE, which brings the pure host to that functional's own volume. There is no spin–orbit coupling, and no vibration or temperature. Neighbours are listed out to 3.22 Å, or to 1.22 times the nearest one's distance if that is more.", "known_errors": "These segregation energies haven't been checked against measurements. Wider or longer cells, or denser k-meshes, moved the energies of ten substitutional solutes in nonmagnetic elemental metals by 0.005 eV (5%) on average, and at most by 0.02. Larger cells weren't tried in compounds. A search with three times the starts and no symmetry changed one of 13 cases drawn at random, none of them an interstitial, by over 0.01 eV. That was Ni in TiN, by 0.06, which can leave its site in several directions. A metal's expansion is an estimate, corrected by the finer mesh's stress and a guessed stiffness, and can differ by 0.05 Å from its relaxed structure's.", "doubts": ["Some of these results are doubtful; see the notes after them."], "segregation_energy_on_the_tighter_site_in_the_fault's_middle_plane_eV": {"r2SCAN": -1.543, "PBEsol": -1.56, "RPBE": -1.446}, "agreement": "The methods agree on the sign. They span 0.114, or 8% of their mean size.", "sites": [{"height_ang": 0.0, "segregation_energy_eV": {"r2SCAN": -1.543, "PBEsol": -1.56, "RPBE": -1.446}, "r2SCAN": {"without_the_guest": {"neighbours_ang": "4 Ru at 2.530, 1 Ru at 2.589, 4 Ru at 2.641, 2 Ru at 2.704", "bader_charge_e": -0.01}, "neighbours_ang": "4 Ru at 2.466, 4 Ru at 2.564, 1 Ru at 2.643, 2 Ru at 2.818", "move_off_the_site_ang": 0.07, "bader_charge_e": -0.33, "segregation_on_the_coarser_mesh_eV": -1.534}}, {"height_ang": 0.0, "segregation_energy_eV": {"r2SCAN": 0.094, "PBEsol": 0.14, "RPBE": 0.075}, "r2SCAN": {"without_the_guest": {"neighbours_ang": "1 Ru at 2.589, 4 Ru at 2.669, 2 Ru at 2.704, 4 Ru at 2.928, 2 Ru at 2.934", "bader_charge_e": 0.01}, "neighbours_ang": "4 Ru at 2.496, 2 Ru at 2.655, 1 Ru at 2.704, 2 Ru at 2.989, 4 Ru at 3.183", "move_off_the_site_ang": 0.32, "bader_charge_e": -0.33, "segregation_on_the_coarser_mesh_eV": 0.097}}, {"height_ang": -1.31, "segregation_energy_eV": {"r2SCAN": -0.341}, "r2SCAN": {"without_the_guest": {"neighbours_ang": "1 Ru at 2.619, 2 Ru at 2.641, 2 Ru at 2.647, 2 Ru at 2.669, 2 Ru at 2.704, 2 Ru at 2.715, 1 Ru at 2.802", "bader_charge_e": -0.01}, "neighbours_ang": "2 Ru at 2.419, 1 Ru at 2.508, 2 Ru at 2.517, 2 Ru at 2.690, 2 Ru at 2.789, 2 Ru at 3.006", "move_off_the_site_ang": 0.39, "bader_charge_e": -0.32, "segregation_on_the_coarser_mesh_eV": -0.354}}, {"height_ang": -7.66, "segregation_energy_eV": {"r2SCAN": 0.043}, "r2SCAN": {"without_the_guest": {"neighbours_ang": "3 Ru at 2.635, 2 Ru at 2.644, 1 Ru at 2.652, 4 Ru at 2.704, 2 Ru at 2.709", "bader_charge_e": 0.0}, "neighbours_ang": "2 Ru at 2.614, 3 Ru at 2.629, 1 Ru at 2.654, 2 Ru at 2.702, 2 Ru at 2.718, 2 Ru at 2.736", "move_off_the_site_ang": 0.02, "bader_charge_e": -0.37, "segregation_on_the_coarser_mesh_eV": 0.033}}, {"height_ang": -8.18, "role": "the reference", "stands_at_eV": 0.0, "r2SCAN": {"without_the_guest": {"neighbours_ang": "4 Ru at 2.637, 2 Ru at 2.654, 2 Ru at 2.697, 2 Ru at 2.704, 2 Ru at 2.709", "bader_charge_e": 0.0}, "neighbours_ang": "2 Ru at 2.600, 1 Ru at 2.605, 1 Ru at 2.652, 2 Ru at 2.667, 2 Ru at 2.695, 2 Ru at 2.721, 2 Ru at 2.737", "move_off_the_site_ang": 0.03, "bader_charge_e": -0.38}}], "relaxation_volume_at_the_reference_from_the_cell's_pressure_r2SCAN_ang3": -1.3, "clean_fault_r2SCAN": {"energy_mJ_per_m2": 981, "expansion_along_the_normal_ang": 0.09, "volume_for_each_site_ang3": 13.57}, "perfect_crystal_r2SCAN": {"space_group": "P6_3/mmc (194)", "unstrained_cell_to_which_the_indices_refer": {"a_ang": 2.704, "b_ang": 2.704, "c_ang": 4.263, "alpha": 90.0, "beta": 90.0, "gamma": 120.0}, "bulk_modulus_at_fixed_shape_and_sites_GPa": 338}, "structures_r2SCAN": {"about": "The atoms are those nearest the guest, in Å from it, with z along the fault's normal.", "cell_ang": [[8.113, -6.333, 0.0], [8.113, 6.333, 0.0], [0.0, 0.0, 34.85]], "at_a_height_of_0.0_ang": ["P 0.000 0.000 0.000", "Ru -1.325 -0.920 -1.865", "Ru -1.325 -0.920 1.865", "Ru 1.325 -0.920 -1.865", "Ru 1.325 -0.920 1.865", "Ru -1.340 1.752 -1.307", "Ru -1.340 1.752 1.307", "Ru 1.340 1.752 -1.307", "Ru 1.340 1.752 1.307", "Ru 0.000 -2.643 0.000", "Ru 2.818 -0.062 0.000", "Ru -2.818 -0.062 0.000", "Ru 0.000 0.808 -3.429", "Ru 0.000 0.808 3.429", "Ru 0.000 3.679 0.000", "Ru 2.696 -2.653 0.000", "Ru -2.696 -2.653 0.000", "Ru 0.000 -2.928 -2.882", "Ru 0.000 -2.928 2.882", "Ru -2.701 0.804 -3.433", "Ru -2.701 0.804 3.433", "Ru 2.701 0.804 -3.433", "Ru 2.701 0.804 3.433", "Ru 0.000 3.389 -2.906", "Ru 0.000 3.389 2.906", "Ru -2.700 3.669 0.000", "Ru 2.700 3.669 0.000", "Ru 4.070 -0.963 -1.963", "Ru 4.070 -0.963 1.963", "Ru -4.070 -0.963 -1.963"], "at_the_reference": ["P 0.000 0.000 0.000", "Ru -1.345 0.848 2.057", "Ru 1.345 0.848 2.057", "Ru 0.000 2.559 0.487", "Ru 0.000 -0.293 -2.635", "Ru 1.344 -2.021 -1.104", "Ru -1.344 -2.021 -1.104", "Ru 1.346 -1.763 1.532", "Ru -1.346 -1.763 1.532", "Ru 2.721 0.000 -0.044", "Ru -2.721 0.000 -0.044", "Ru -1.372 1.725 -1.623", "Ru 1.372 1.725 -1.623", "Ru 0.000 -0.883 3.617", "Ru -2.709 2.580 0.485", "Ru 2.709 2.580 0.485", "Ru 0.000 -3.766 0.486", "Ru 2.708 -0.289 -2.661", "Ru -2.708 -0.289 -2.661", "Ru 0.000 2.847 3.106", "Ru 0.000 -2.870 -3.183", "Ru 2.705 -0.879 3.613", "Ru -2.705 -0.879 3.613", "Ru -4.060 0.846 2.067", "Ru 4.060 0.846 2.067", "Ru -1.351 4.310 -1.098", "Ru 1.351 4.310 -1.098", "Ru 2.705 -3.757 0.485", "Ru -2.705 -3.757 0.485", "Ru 4.057 -2.030 -1.100"]}, "notes_on_the_results": {"doubts": ["The two farthest sites differ by 0.043 eV, or 3% of the largest energy near the fault, so the reference is that uncertain."]}, "run_times": ["r²SCAN relaxation of the perfect crystal, in the DFT code (2 atoms): 19 s on 8 vCPUs (AMD EPYC).", "a search of a boundary's structures on the learned potential PET-MAD (44 atoms): 78 s on 16 vCPUs (AMD EPYC).", "r²SCAN relaxation of a fault, with single points of it and of the perfect crystal, in the DFT code (44 atoms): 1,285 s on 16 vCPUs (AMD EPYC).", "a search of a guest's sites and forms on the learned potential PET-MAD (264 atoms): 87 s on 16 vCPUs (Intel Xeon).", "r²SCAN runs of the wide cell without a guest, in the DFT code, 2 runs (264 atoms): 559 to 813 s each on 16 vCPUs (AMD EPYC, Intel Xeon).", "r²SCAN relaxation and single point of a guest at one site, in the DFT code, 5 runs (264 atoms): 161 to 179 s each on one H200.", "PBEsol search for the perfect crystal's volume, in the DFT code (2 atoms): 7 s on 8 vCPUs (AMD EPYC).", "PBEsol single points on r²SCAN's structures, in the DFT code, 3 runs (264 atoms): 1,918 to 2,953 s each on 32 vCPUs (AMD EPYC, Intel Xeon).", "RPBE search for the perfect crystal's volume, in the DFT code (2 atoms): 9 s on 8 vCPUs (AMD EPYC).", "RPBE single points on r²SCAN's structures, in the DFT code, 3 runs (264 atoms): 1,819 to 2,228 s each on 32 vCPUs (AMD EPYC)."]}